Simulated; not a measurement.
{"step": "SiCl2CH2CHCH2* → CH2CHCH2* + SiCl2*", "face": "CoSi₂(110)", "method": "r²SCAN+rVV10 single points in two plane-wave PAW programs, our DFT code and VASP 6.6.1 (at 600 eV, mostly on its GW or hard potentials, with real-space projectors and from a rough start in RPBE), on a saddle and the minima on its two sides, as rev-vdW-DF2 made them from a learned potential's path. They share the slab of 90 atoms, the k-mesh and the smearing. Both values are without spin, so that they can be compared. rev-vdW-DF2 found no moment at the saddle, though r²SCAN may have a lower, magnetic state. The minima needn't be the lowest states of the reactants and products, and a star marks what is adsorbed. This tests the programs, and says nothing of the functional's own error.", "bonded": {"before": "C to 1 Si (×2); Si to 1 Co", "top": "C to 1 Si (×2); C to 1 Co; Si to 1 Co and 1 Si", "after": "C to 1 Si (×2); C to 1 Co; Si to 1 Co and 1 Si"}, "top_above_the_minimum_before_it_eV": {"our DFT code": 0.876, "VASP": 0.871, "difference": "0.005 eV, 0.6% of their mean size"}, "top_above_the_minimum_after_it_eV": {"our DFT code": 0.029, "VASP": 0.028, "difference": "0.001 eV, of values near zero"}, "run_times": ["r²SCAN+rVV10 single point on a slab in our DFT code, with a search for lower electronic states, 3 runs (101 atoms): 136 to 162 s each on 16 vCPUs (AMD EPYC, Intel Xeon)."]}